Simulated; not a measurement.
{"material": "Ibam Ba₂ZnBi₂(010) on R-3c Ga₂O₃(01-12)", "family": "junctions of semiconductors and insulators", "design": {"substrate": "Ga2O3 R-3c", "film": "Ba2ZnBi2", "fit": 1}, "method": "One abrupt interface between two stoichiometric slabs in vacuum, at 0 K, with the film strained to the substrate. Indices are on the axes of each space group's standard setting. Each crystal was relaxed beforehand in r²SCAN+rVV10 in VASP. The learned potential PET-MAD ranked its faces and endings, and with D3 chose the arrangement, and but for magnetic metals and some other magnets set the film's thinning and inner displacements and each slab's far face, which DFT holds as they are. r²SCAN+rVV10 in our DFT code (PAW, 480 eV, dipole correction) relaxed up to 6 Å on each side of the interface, and the same atoms of each slab alone, for up to three pairs of endings. The values are those of the pair with the highest work of separation less the cost of its two cuts, which is the potential's less what the bare slabs gain in DFT. Band edges are those of the unstrained bulk crystals in HSE06, plus any spin–orbit shift from r²SCAN in VASP, lined up by the atoms' potentials in each slab's middle, and followed to the interface along any field there.", "check_against_measurements": {"summary": "The valence offsets were compared with published measurements on 103 pairs, whatever face was measured, and the conduction offsets on 40, many of them derived from measured gaps. They were 0.91 and 0.93 eV off (root mean square). Half of the valence offsets were within 0.38 eV, but 19 missed by over 1 eV, and the worst by 3.9 eV. Sorted afterwards, those with a face that is said to be made neutral by a partly filled plane, or with a warning of a field, did no better than predicting no change, and those with a gap of over 6 eV were about 1.2 eV off. The work and the dipole are unchecked. About a fifth of the library was added after this comparison: most of its magnets, ordered alloys and semimetals, every crystal of over 24 atoms, and those with Pr, Nd or a noble gas.", "properties": {"valence offset": {"bar": "missed, with a mean error in a change of 0.92 eV, against a bar of 0.35 and 1.76 for predicting no change", "least_change_taken_as_resolved": "0.95 eV"}, "conduction offset": {"bar": "missed, with a mean error in a change of 0.70 eV, against a bar of 0.35 and 1.42 for predicting no change", "least_change_taken_as_resolved": "0.95 eV"}}}, "known_limit": "Our DFT code often warns that a k-mesh, which is shifted off Γ, lacks the crystal's symmetry. For 107 bulk crystals with that warning, the HSE06 gaps were within 0.1 eV of VASP's. Its effect on the slabs is untested.", "warnings": ["Spin–orbit coupling may close or invert Ba₂ZnBi₂'s gap, which these edges don't allow for, so they may be out by a few tenths of an eV.", "Nothing tests how far the two crystals would react in time, or whether this interface could be grown. Other faces, endings or oxygen contents can give very different values."], "substrate": {"formula": "Ga2O3", "space_group": "R-3c", "lattice_lengths_A": [4.985, 4.985, 13.421], "face": "(01-12)", "cells_in_the_ending": 1, "outer_planes_before_relaxing": "O₂, Ga₂ at 0.3 Å, O₂ at 1.1 Å, Ga₂ at 1.9 Å", "on_the_relaxed_bare_face": "each element's outermost atom lies at a depth of 0.0 Å for O and 0.4 Å for Ga", "hse06_gap_eV": 4.63, "r2scan_rvv10_gap_without_spin_orbit_coupling_eV": 3.53, "spin_orbit_coupling_included": true, "bare_ionisation_energy_eV": 8.14, "bare_electron_affinity_eV": 3.51}, "film": {"formula": "Ba2ZnBi2", "space_group": "Ibam", "lattice_lengths_A": [7.304, 14.387, 7.094], "face": "(010)", "cells_in_the_ending": 1, "outer_planes_before_relaxing": "Ba₂, Bi₂ at 0.3 Å, Zn₂ at 1.9 Å", "on_the_relaxed_bare_face": "each element's outermost atom lies at a depth of 0.0 Å for Ba, 0.2 Å for Bi and 1.8 Å for Zn", "note": "The lattice lengths are the unstrained crystal's, and the bare levels the strained film's.", "hse06_gap_eV": 0.03, "r2scan_rvv10_gap_without_spin_orbit_coupling_eV": 0.37, "spin_orbit_coupling_included": true, "bare_ionisation_energy_eV": 2.65, "bare_electron_affinity_eV": 2.62}, "fit": "1 cell of Ba₂ZnBi₂(010) on 2 of Ga₂O₃(01-12), with [100] along [20-2-1], in 53.0 Å² and 140 atoms; the film is strained by +4.8% and −2.4% in the plane and −0.4% along its normal", "values": {"valence_offset_eV": 4.1, "conduction_offset_eV": -0.5, "work_of_separation_J_per_m2": 1.2, "shortest_distance_across_A": 2.58, "interface_dipole_eV": -1.4, "alignment": "straddling (type I), with the lower conduction edge in Ba₂ZnBi₂ and the higher valence edge in Ba₂ZnBi₂"}, "standard_errors": {}, "definitions": {"valence_offset_eV": "The film's valence edge less the substrate's.", "conduction_offset_eV": "The film's conduction edge less the substrate's.", "work_of_separation_J_per_m2": "The energy to part the interface into two relaxed slabs, with the film still strained.", "shortest_distance_across_A": "The shortest distance between an atom of the substrate and one of the film.", "interface_dipole_eV": "How far joining raises the film's levels against the substrate's, from where a common vacuum level puts them."}, "search": ["the learned potential PET-MAD, with D3's dispersion, relaxed 32 placings, and has a work of separation of 1.20 J/m² for this one", "Ga₂O₃ ends, before relaxing and in one cell of its face, in O₂, Ga₂ at 0.3 Å, O₂ at 1.1 Å, Ga₂ at 1.9 Å", "Ba₂ZnBi₂ ends, before relaxing and in one cell of its face, in Ba₂, Bi₂ at 0.3 Å, Zn₂ at 1.9 Å"], "other_endings": [], "bonding": "shortest distance across 2.58 Å (Ba–O, the film's atom first); contacts within 1.17 times their covalent radii and 0.7 Å of both atoms' shortest: Ba–O 7.5 per nm² at 2.58–2.80 Å, Bi–Ga 3.8 per nm² at 2.89–3.07 Å, Ba–Ga 3.8 per nm² at 3.19–3.25 Å", "structure": {"cell_A": [[4.985, 5.32, 0.0], [-4.985, 5.32, 0.0], [0.0, 0.0, 57.6]], "symbols": "O O Ga Ga O O Ga Ga O O O O Ga Ga O O Ga Ga O O O O Ga Ga O O Ga Ga O O O O Ga Ga O O Ga Ga O O O O Ga Ga O O Ga Ga O O O O Ga Ga O O Ga Ga O O O O Ga Ga O O Ga Ga O O O O Ga Ga O O Ga Ga O O O O Ga Ga O O Ga Ga O O O O Ga Ga O O Ga Ga O O Ba Ba Bi Bi Zn Zn Bi Bi Ba Ba Ba Ba Bi Bi Zn Zn Bi Bi Ba Ba Ba Ba Bi Bi Zn Zn Bi Bi Ba Ba Ba Ba Bi Bi Zn Zn Bi Bi Ba Ba", "substrate_atoms": 100, "positions_from_the_learned_potential_A": [[0.73, 3.52, 6.68], [-3.22, 6.18, 6.68], [2.32, 2.64, 7.1], [-4.81, 5.3, 7.1], [-0.96, 6.75, 7.66], [3.45, 4.09, 7.66], [-0.04, 8.25, 8.48], [-2.45, 5.59, 8.48], [1.71, 2.19, 8.91], [0.78, 4.85, 8.91], [-1.72, 5.75, 10.26], [-0.77, 8.41, 10.26], [0.0, 10.3, 10.63], [-2.49, 7.65, 10.63], [1.51, 3.79, 11.39], [0.98, 1.13, 11.39], [2.49, 5.26, 12.15], [-0.0, 7.92, 12.15], [-0.76, 9.82, 12.49], [-1.74, 7.16, 12.49], [0.76, 2.76, 13.92], [-3.25, 5.42, 13.92], [-2.49, 7.32, 14.26], [-0.0, 9.98, 14.26], [-0.98, 6.13, 15.02], [-1.51, 8.79, 15.02], [-0.0, 7.6, 15.78], [2.49, 4.94, 15.78], [-3.25, 6.84, 16.12], [0.76, 4.18, 16.12], [3.25, 5.1, 17.55], [-0.76, 7.76, 17.55], [-0.0, 9.65, 17.89], [-2.49, 6.99, 17.89], [1.51, 3.13, 18.66], [-4.0, 5.79, 18.66], [2.5, 4.6, 19.39], [-0.02, 7.27, 19.36], [-0.76, 9.16, 19.79], [-1.73, 6.51, 19.79], [0.72, 2.07, 21.18], [1.69, 4.73, 21.12], [-2.54, 6.62, 21.54], [0.07, 9.34, 21.52], [-0.96, 5.43, 22.33], [-1.5, 8.08, 22.37], [0.09, 6.92, 22.76], [2.41, 4.34, 22.84], [-3.24, 6.14, 23.38], [0.88, 3.42, 23.44], [0.73, 8.84, 6.68], [1.76, 6.18, 6.68], [2.32, 7.96, 7.1], [0.18, 5.3, 7.1], [-0.96, 1.43, 7.66], [-1.53, 4.09, 7.66], [-0.04, 2.93, 8.48], [2.54, 5.59, 8.48], [1.71, 7.51, 8.91], [-4.2, 4.85, 8.91], [3.26, 5.75, 10.26], [-0.77, 3.09, 10.26], [0.0, 4.99, 10.63], [2.49, 7.65, 10.63], [-3.47, 3.79, 11.39], [0.98, 6.45, 11.39], [-2.49, 5.26, 12.15], [-0.0, 2.6, 12.15], [-0.76, 4.5, 12.49], [3.25, 7.16, 12.49], [0.76, 8.08, 13.92], [1.74, 5.42, 13.92], [2.49, 7.32, 14.26], [-0.0, 4.66, 14.26], [4.01, 6.13, 15.02], [-1.51, 3.47, 15.02], [-0.0, 2.28, 15.78], [-2.49, 4.94, 15.78], [1.74, 6.84, 16.12], [0.76, 9.5, 16.12], [-1.74, 5.1, 17.55], [-0.76, 2.44, 17.55], [-0.0, 4.33, 17.89], [2.49, 6.99, 17.89], [1.51, 8.46, 18.64], [0.98, 5.8, 18.65], [-2.49, 4.61, 19.4], [0.01, 1.95, 19.39], [-0.77, 3.82, 19.78], [3.26, 6.5, 19.77], [0.82, 7.43, 21.08], [-3.2, 4.74, 21.19], [2.56, 6.72, 21.51], [-0.03, 3.93, 21.55], [3.99, 5.42, 22.3], [-1.47, 2.78, 22.45], [0.03, 1.58, 23.1], [-2.51, 4.34, 23.24], [1.71, 6.12, 23.32], [0.8, 8.69, 23.39], [4.17, 5.24, 50.92], [-1.18, 4.93, 50.92], [1.33, 7.47, 50.67], [1.66, 2.7, 50.67], [-1.0, 7.75, 49.07], [1.5, 5.09, 48.97], [-0.85, 5.35, 47.44], [3.83, 4.82, 47.44], [1.26, 2.21, 47.09], [1.72, 7.96, 47.09], [-0.77, 5.3, 43.8], [3.76, 4.87, 43.8], [1.31, 2.17, 43.48], [1.67, 8.0, 43.48], [-1.0, 2.42, 41.89], [-3.49, 5.08, 41.83], [4.16, 5.34, 40.25], [-1.18, 4.83, 40.25], [1.26, 7.53, 39.93], [1.72, 2.64, 39.93], [4.21, 5.3, 36.63], [-1.23, 4.87, 36.63], [1.31, 7.49, 36.31], [1.67, 2.68, 36.31], [-1.0, 7.74, 34.73], [1.49, 5.08, 34.67], [-0.83, 5.34, 33.08], [3.81, 4.83, 33.08], [1.26, 2.21, 32.76], [1.72, 7.96, 32.76], [-0.78, 5.27, 29.44], [3.76, 4.89, 29.45], [1.35, 2.13, 29.15], [1.67, 8.02, 29.16], [-0.93, 2.39, 27.55], [-3.47, 5.02, 27.43], [4.24, 5.45, 25.85], [-1.19, 4.7, 25.85], [1.39, 7.4, 25.63], [1.93, 2.48, 25.59]], "relaxed_positions_A": [[0.73, 3.52, 6.68], [-3.22, 6.18, 6.68], [2.32, 2.64, 7.1], [-4.81, 5.3, 7.1], [-0.96, 6.75, 7.66], [3.45, 4.09, 7.66], [-0.04, 8.25, 8.48], [-2.45, 5.59, 8.48], [1.71, 2.19, 8.91], [0.78, 4.85, 8.91], [-1.72, 5.75, 10.26], [-0.77, 8.41, 10.26], [0.0, 10.3, 10.63], [-2.49, 7.65, 10.63], [1.51, 3.79, 11.39], [0.98, 1.13, 11.39], [2.49, 5.26, 12.15], [0.0, 7.92, 12.15], [-0.76, 9.82, 12.49], [-1.74, 7.16, 12.49], [0.76, 2.76, 13.92], [-3.25, 5.42, 13.92], [-2.49, 7.32, 14.26], [0.0, 9.98, 14.26], [-0.98, 6.13, 15.02], [-1.51, 8.79, 15.02], [0.0, 7.6, 15.78], [2.49, 4.94, 15.78], [-3.25, 6.84, 16.12], [0.76, 4.18, 16.12], [3.25, 5.1, 17.55], [-0.76, 7.76, 17.55], [0.0, 9.65, 17.89], [-2.49, 6.99, 17.89], [1.51, 3.14, 18.64], [-4.01, 5.8, 18.64], [2.5, 4.6, 19.4], [-0.02, 7.27, 19.37], [-0.75, 9.17, 19.77], [-1.74, 6.52, 19.77], [0.72, 2.06, 21.17], [1.69, 4.73, 21.11], [-2.55, 6.61, 21.55], [0.08, 9.34, 21.53], [-0.96, 5.43, 22.3], [-1.5, 8.09, 22.36], [0.08, 6.93, 22.75], [2.42, 4.36, 22.85], [-3.24, 6.15, 23.36], [0.87, 3.43, 23.41], [0.73, 8.84, 6.68], [1.76, 6.18, 6.68], [2.32, 7.96, 7.1], [0.18, 5.3, 7.1], [-0.96, 1.43, 7.66], [-1.53, 4.09, 7.66], [-0.04, 2.93, 8.48], [2.54, 5.59, 8.48], [1.71, 7.51, 8.91], [-4.2, 4.85, 8.91], [3.26, 5.75, 10.26], [-0.77, 3.09, 10.26], [0.0, 4.99, 10.63], [2.49, 7.65, 10.63], [-3.47, 3.79, 11.39], [0.98, 6.45, 11.39], [-2.49, 5.26, 12.15], [0.0, 2.6, 12.15], [-0.76, 4.5, 12.49], [3.25, 7.16, 12.49], [0.76, 8.08, 13.92], [1.74, 5.42, 13.92], [2.49, 7.32, 14.26], [0.0, 4.66, 14.26], [4.01, 6.13, 15.02], [-1.51, 3.47, 15.02], [0.0, 2.28, 15.78], [-2.49, 4.94, 15.78], [1.74, 6.84, 16.12], [0.76, 9.5, 16.12], [-1.74, 5.1, 17.55], [-0.76, 2.44, 17.55], [0.0, 4.33, 17.89], [2.49, 6.99, 17.89], [1.51, 8.47, 18.62], [0.98, 5.8, 18.63], [-2.48, 4.61, 19.41], [0.01, 1.95, 19.4], [-0.77, 3.83, 19.77], [3.25, 6.51, 19.76], [0.81, 7.43, 21.07], [-3.21, 4.75, 21.16], [2.56, 6.73, 21.51], [-0.03, 3.91, 21.56], [3.99, 5.43, 22.28], [-1.47, 2.79, 22.44], [0.01, 1.56, 23.15], [-2.48, 4.36, 23.27], [1.71, 6.14, 23.31], [0.8, 8.71, 23.35], [4.17, 5.25, 50.89], [-1.18, 4.94, 50.88], [1.33, 7.49, 50.63], [1.66, 2.71, 50.63], [-0.99, 7.76, 49.03], [1.5, 5.1, 48.94], [-0.84, 5.37, 47.4], [3.83, 4.83, 47.4], [1.26, 2.22, 47.05], [1.72, 7.97, 47.05], [-0.77, 5.31, 43.76], [3.76, 4.88, 43.76], [1.32, 2.18, 43.44], [1.67, 8.01, 43.44], [-1.0, 2.43, 41.85], [-3.49, 5.09, 41.8], [4.16, 5.35, 40.21], [-1.18, 4.84, 40.21], [1.26, 7.54, 39.89], [1.72, 2.65, 39.89], [4.22, 5.31, 36.6], [-1.23, 4.88, 36.59], [1.32, 7.5, 36.27], [1.67, 2.69, 36.27], [-1.0, 7.75, 34.69], [1.5, 5.09, 34.63], [-0.82, 5.35, 33.04], [3.81, 4.84, 33.04], [1.26, 2.22, 32.72], [1.72, 7.97, 32.72], [-0.78, 5.27, 29.43], [3.8, 4.92, 29.42], [1.37, 2.17, 29.12], [1.67, 8.02, 29.13], [-0.94, 2.4, 27.53], [-3.45, 5.06, 27.41], [4.24, 5.49, 25.78], [-1.17, 4.73, 25.82], [1.38, 7.46, 25.62], [1.94, 2.51, 25.58]], "largest_force_eV_per_A": 0.043}, "run_times": ["structure search with the learned potential PET-MAD and D3 (140 atoms): 475 s on 16 vCPUs (AMD EPYC).", "r²SCAN+rVV10 potentials and edges of a bulk crystal in our DFT code, 2 runs (10 atoms): 5 to 13 s each on 16 vCPUs (AMD EPYC).", "HSE06 band edges of a bulk crystal in our DFT code, 2 runs (10 atoms): 7 to 21 s each on 16 vCPUs (AMD EPYC).", "r²SCAN+rVV10 relaxation of a slab in our DFT code, 3 runs (40 to 140 atoms): 46 to 329 s each on 16 vCPUs (AMD EPYC).", "r²SCAN+rVV10 single point of a slab in our DFT code, 3 runs (40 to 140 atoms): 37 to 236 s each on 16 vCPUs (AMD EPYC, Intel Xeon)."]}